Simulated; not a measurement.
{"property": "how strain changes a point defect's energies", "host": "silicon", "formula": "Si", "defect": "Zn on a site of Si paired with a vacancy of Si", "symbol": "Zn_Si–v_Si", "method": "Plane-wave PAW DFT, in a supercell of 256 sites with one k-point away from Γ, Gaussian smearing of 0.01 eV and no symmetry, at 0 K and without vibrations, dispersion or spin–orbit coupling. Each charge starts from its own lowest site, structure and spin, which a search of many sites, rebonded shapes and random moves had found in r²SCAN and HSE06, without strain and with an older build. Other low shapes or spins were tried again here, and any that came lower was taken. HSE06 relaxed the atoms to 0.005 eV/Å without strain, and to 0.01 at each strain of the series. DD-r²SCAN and r²SCAN each moved the atoms again, without strain. Each method has its own lattice and elastic constants, and its cutoff's middle is 390 eV in HSE06, 450 eV in DD-r²SCAN and 450 eV in r²SCAN. DD-r²SCAN is a dielectric-dependent global hybrid on r²SCAN, whose 8.5% of exact exchange is the inverse of r²SCAN's optical permittivity. G₀W₀ gives only the slope of the host's gap, on r²SCAN's orbitals and lattice and among 6×6×6 k-points, and warned that its gap or screening isn't converged. Each relaxed cell was searched for lower electronic states, with an open shell's net spin held. A strained one starts from the unstrained structure and magnetic order, so another form may come lower under strain. Dipoles come from the stress less the perfect supercell's, averaged over the defect's own symmetry. Charged formation energies have Kumagai and Oba's correction, with r²SCAN's static permittivity and its slope in the strain. Their dipoles take the band edge's own slope, in place of the program's estimated offset.", "known_error": "Against measurements, and as a share of their mean size, HSE06 missed the volumes of 12 dopants in Si, Ge, GaAs and diamond by 20% on average, the pressure shifts of 16 levels in Si, Ge, GaAs and InP by 19%, and the traceless dipoles of 6 defects in Si and diamond by 26%, with every clear sign right. Most of those levels' shifts are largely the band's own. No other host was checked, and so no oxide or nitride.", "definitions": "Strain and stress are positive in tension. The conventional cell's a lies along x and its b in the plane of x and y, and tensors are listed as xx, yy, zz, yz, xz and xy. The elastic dipole is minus the formation energy's slope in the strain, with the atoms' chemical potentials fixed. The relaxation volume is that energy's slope in the pressure, where 1 Å³ is 6.24 meV/GPa. It's the crystal's change of volume at a fixed number of sites. An atom's listed neighbours are only its nearest, and may leave out bonds that are over about a tenth longer. So these volumes and the series leave out the new site that a vacancy's atom may take elsewhere, which its formation volume and enthalpy would include. A charged defect's values depend on where its electrons go, and have the Fermi level tied to the valence band's top unless they name the conduction band. Where a strain splits either edge, dipoles and slopes take its mean, while the series takes the highest valence state and the lowest conduction one. Under biaxial strain the crystal is a film on the named plane with a free face, and under uniaxial stress a bar along the named direction with free sides, both by linear elasticity. Slopes are for the printed orientation under each equivalent plane or direction. The series takes at each sign the one that lowers the energy most, as if the defect could turn. Each charge is oriented and turned by itself, so the difference of two charges' printed slopes needn't be a level's.", "notes": ["At the charge -2: Another spin lay close in the search, so the spin is uncertain.", "At a volume change of -1.5% in HSE06, the charge -2 may have changed its form, as an atom moved 1.02 Å and its energy is 47 meV lower than the stresses account for.", "At a biaxial strain of -2% in HSE06, the charge -2 may have changed its form, as an atom moved 1.03 Å.", "At a biaxial strain of -1% in HSE06, the charge -2 may have changed its form, as an atom moved 1.03 Å and its energy is 39 meV lower than the stresses account for.", "At a uniaxial strain of -1% in HSE06, the charge -2 may have changed its form, as an atom moved 1.02 Å and its energy is 30 meV lower than the stresses account for.", "In HSE06 the relaxation volume of the charge -2 is -16.7 Å³ by the energies at the two pressures, against -11.8 by the stress, so it's unsure or changes quickly with the volume."], "host_crystal": {"space_group": "Fd-3m", "a_b_c_Å": {"HSE06": [5.439, 5.439, 5.439], "DD-r²SCAN": [5.438, 5.438, 5.438], "r²SCAN": [5.444, 5.444, 5.444]}, "volume_per_atom_Å3": {"HSE06": 20.11, "DD-r²SCAN": 20.1, "r²SCAN": 20.17}, "bulk_modulus_GPa": {"HSE06": 98, "DD-r²SCAN": 99, "r²SCAN": 97}, "elastic_constants_in_HSE06_GPa": {"C11": 169, "C12": 63, "C44": 81}, "band_gap_eV": {"HSE06": 1.14, "DD-r²SCAN": 1.13, "r²SCAN": 0.77}, "gap_under_pressure_meV_per_GPa": {"HSE06": -17.8, "DD-r²SCAN": -17.0, "r²SCAN": -17.7, "G₀W₀": -15.4}, "dipole_to_add_per_unit_charge_for_the_conduction_band_in_HSE06_eV": [-1.7, -1.7, -1.7, 0.0, 0.0, 0.0]}, "states": [{"charge": 0, "net_spin_μB": 0, "structure_in_HSE06": {"point_group_within_0.04_Å": "-3m", "in_words": "One Zn lies between the sites, with 6 Si at 2.75 Å. A site of Si, which in the perfect crystal has 4 neighbours at a mean 2.35 Å, is empty, with 3 Si at 2.18 Å from its middle. A second has the same distances.", "nearest_atoms_Å": ["Zn 0.00 0.00 0.00", "Si 1.89 1.89 0.67", "Si 0.67 -1.89 1.89", "Si -1.89 0.67 1.89", "Si 1.89 -0.67 -1.89", "Si -0.67 1.89 -1.89", "Si -1.89 -1.89 -0.67"]}, "Bader_charges_and_volumes_in_HSE06": "Zn +0.18 e and 18.2 Å³", "elastic_dipole_eV": {"HSE06": [-14.4, -14.4, -14.4, 3.8, 3.8, -3.8], "DD-r²SCAN": [-14.7, -14.7, -14.7, 3.9, 3.9, -3.9], "r²SCAN": [-14.5, -14.5, -14.5, 3.8, 3.8, -3.8]}, "relaxation_volume_Å3": {"HSE06": -23.6, "DD-r²SCAN": -23.9, "r²SCAN": -24.0}, "slopes_of_the_formation_energy": {"meV_per_%_of_biaxial_strain": {"(0 0 1), (0 1 0), (1 0 0)": {"HSE06": 182, "DD-r²SCAN": 186, "r²SCAN": 184}}, "meV_per_%_of_strain_under_uniaxial_stress": {"[1 1 0], [1 0 -1], [0 1 -1]": {"HSE06": 125, "DD-r²SCAN": 129, "r²SCAN": 127}, "[1 -1 0], [0 1 1], [1 0 1]": {"HSE06": 45, "DD-r²SCAN": 46, "r²SCAN": 46}}}}, {"charge": -1, "net_spin_μB": 1, "structure_in_HSE06": {"point_group_within_0.04_Å": "2/m", "in_words": "One Zn lies between the sites, with 6 Si at 2.73 to 2.75 Å. A site of Si, which in the perfect crystal has 4 neighbours at a mean 2.35 Å, is empty, with 3 Si at 2.15 to 2.18 Å from its middle. A site of Si, which in the perfect crystal has 4 neighbours at a mean 2.35 Å, is empty, with 3 Si at 2.15 to 2.17 Å from its middle. The largest moments, in μB, are 0.17 on Si and 0.17 on Si.", "nearest_atoms_Å": ["Zn 0.00 0.00 0.00", "Si -1.89 1.85 0.66", "Si 1.89 -1.85 -0.66", "Si -1.90 -0.66 -1.85", "Si 1.90 0.66 1.85", "Si 0.68 1.89 -1.88", "Si -0.68 -1.89 1.88"]}, "Bader_charges_and_volumes_in_HSE06": "Zn +0.27 e and 17.3 Å³", "elastic_dipole_eV": {"HSE06": [-13.5, -15.0, -15.0, 1.5, -6.1, 6.1], "DD-r²SCAN": [-13.8, -15.3, -15.3, 1.6, -6.3, 6.3], "r²SCAN": [-13.6, -15.1, -15.1, 1.7, -6.1, 6.1]}, "relaxation_volume_Å3": {"HSE06": -23.7, "DD-r²SCAN": -23.9, "r²SCAN": -24.2}, "relaxation_volume_with_the_Fermi_level_at_the_conduction_band_Å3": {"HSE06": -20.8, "DD-r²SCAN": -21.2, "r²SCAN": -21.3}, "slopes_of_the_formation_energy": {"meV_per_%_of_biaxial_strain": {"(0 0 1), (0 1 0)": {"HSE06": 173, "DD-r²SCAN": 178, "r²SCAN": 176}, "(1 0 0)": {"HSE06": 200, "DD-r²SCAN": 204, "r²SCAN": 203}}, "meV_per_%_of_strain_under_uniaxial_stress": {"[1 1 0], [1 0 -1]": {"HSE06": 16, "DD-r²SCAN": 16, "r²SCAN": 18}, "[1 -1 0], [1 0 1]": {"HSE06": 146, "DD-r²SCAN": 151, "r²SCAN": 148}, "[0 1 1]": {"HSE06": 78, "DD-r²SCAN": 79, "r²SCAN": 77}, "[0 1 -1]": {"HSE06": 109, "DD-r²SCAN": 112, "r²SCAN": 113}}}}, {"charge": -2, "net_spin_μB": 2, "structure_in_HSE06": {"point_group_within_0.04_Å": "3m", "in_words": "One Zn has 3 Si at 2.39 Å, and lies 0.15 Å from a site of Si, which in the perfect crystal has 4 neighbours at a mean 2.35 Å. A site of Si, which in the perfect crystal has 4 neighbours at a mean 2.35 Å, is empty, with 3 Si at 2.14 Å and 1 Zn at 2.21 Å from its middle. The largest moments, in μB, are 0.33 on Si, 0.33 on Si and 0.33 on Si.", "nearest_atoms_Å": ["Zn -0.64 0.64 0.64", "Si -0.63 -1.86 -1.86", "Si 1.86 0.63 -1.86", "Si 1.86 -1.86 0.63", "Si -2.04 2.04 -0.70", "Si -2.04 -0.70 2.04", "Si 0.70 2.04 2.04"]}, "Bader_charges_and_volumes_in_HSE06": "Zn +0.27 e and 18.7 Å³", "elastic_dipole_eV": {"HSE06": [-7.2, -7.2, -7.2, -3.0, 3.0, 3.0], "DD-r²SCAN": [-6.3, -6.3, -6.3, -2.4, 2.4, 2.4], "r²SCAN": [-6.5, -6.5, -6.5, -2.3, 2.3, 2.3]}, "relaxation_volume_Å3": {"HSE06": -11.8, "DD-r²SCAN": -10.2, "r²SCAN": -10.7}, "relaxation_volume_with_the_Fermi_level_at_the_conduction_band_Å3": {"HSE06": -6.1, "DD-r²SCAN": -4.8, "r²SCAN": -5.1}, "slopes_of_the_formation_energy": {"meV_per_%_of_biaxial_strain": {"(0 0 1), (0 1 0), (1 0 0)": {"HSE06": 91, "DD-r²SCAN": 80, "r²SCAN": 82}}, "meV_per_%_of_strain_under_uniaxial_stress": {"[1 1 0], [1 0 1], [0 1 -1]": {"HSE06": 11, "DD-r²SCAN": 12, "r²SCAN": 14}, "[1 -1 0], [1 0 -1], [0 1 1]": {"HSE06": 74, "DD-r²SCAN": 63, "r²SCAN": 63}}}}], "levels": [{"transition": "(0/-1)", "above_the_valence_band_eV": {"HSE06": 0.73, "DD-r²SCAN": 0.71, "r²SCAN": 0.56}, "growth_of_its_distance_from_the_valence_band_meV_per_GPa": {"HSE06": 0, "DD-r²SCAN": 0, "r²SCAN": -1}, "growth_of_its_distance_from_the_conduction_band_meV_per_GPa": {"HSE06": -17, "DD-r²SCAN": -17, "r²SCAN": -17}}, {"transition": "(-1/-2)", "above_the_valence_band_eV": {"HSE06": 0.96, "DD-r²SCAN": 0.87, "r²SCAN": 0.75}, "growth_of_its_distance_from_the_valence_band_meV_per_GPa": {"HSE06": 74, "DD-r²SCAN": 86, "r²SCAN": 84}, "growth_of_its_distance_from_the_conduction_band_meV_per_GPa": {"HSE06": -92, "DD-r²SCAN": -103, "r²SCAN": -102}}], "agreement_of_the_methods": "Each of the defect's volumes and slopes has 3 methods. Of the 20 that aren't close to zero, they agree on every sign, and their range is a median 3% of the largest size. They agree on the order of the charges' volumes.", "series_in_HSE06": {"hydrostatic_pressure": {"volume_change_%": [-1.5, 0.0, 1.5], "pressure_GPa": [1.52, 0.0, -1.42], "band_gap_eV": [1.109, 1.136, 1.162], "charge_0": {"change_in_formation_energy_meV": [-231, 0, 204], "mean_distance_from_Zn_to_its_6_nearest_Si_Å": [2.721, 2.754, 2.787], "mean_distance_from_an_empty_site_of_Si_to_its_neighbours_less_any_that_has_left_its_site_Å": [2.148, 2.179, 2.211]}, "charge_-1": {"change_in_formation_energy_meV": [-232, 0, 205], "mean_distance_from_Zn_to_its_6_nearest_Si_Å": [2.703, 2.734, 2.766], "mean_distance_from_an_empty_site_of_Si_to_its_neighbours_less_any_that_has_left_its_site_Å": [2.132, 2.161, 2.191]}, "charge_-2": {"change_in_formation_energy_meV": [-220, 0, 86], "mean_distance_from_Zn_to_its_3_nearest_Si_Å": [2.687, 2.386, 2.376], "mean_distance_from_an_empty_site_of_Si_to_its_neighbours_Å": [1.887, 2.158, 2.239]}, "(0/-1)_above_the_valence_band_eV": [0.73, 0.731, 0.732], "(-1/-2)_above_the_valence_band_eV": [0.976, 0.965, 0.846]}, "biaxial_strain_on_(0 0 1)_unless_another_is_named": {"strain_%": [-2.0, -1.0, 0.0, 1.0, 2.0], "stress_GPa": [-3.92, -1.9, 0.0, 1.8, 3.49], "volume_change_per_unit_strain": 1.26, "band_gap_eV": [0.89, 1.015, 1.136, 0.965, 0.799], "rise_of_the_valence_top_beyond_its_mean_slope_meV": [97, 46, 0, 86, 169], "what_spin–orbit_coupling_would_add_to_that_rise_meV": [0, 0, 0, -14, -16], "charge_0": {"change_in_formation_energy_meV": [-444, -202, 0, 162, 286], "mean_distance_from_Zn_to_its_6_nearest_Si_Å": [2.701, 2.727, 2.754, 2.782, 2.811], "mean_distance_from_an_empty_site_of_Si_to_its_neighbours_less_any_that_has_left_its_site_Å": [2.129, 2.154, 2.179, 2.206, 2.234]}, "charge_-1": {"plane": ["(1 0 0)", "(1 0 0)", null, "(0 0 1)", "(0 0 1)"], "change_in_formation_energy_meV": [-606, -273, 0, 63, 96], "mean_distance_from_Zn_to_its_6_nearest_Si_Å": [2.683, 2.708, 2.734, 2.761, 2.789], "mean_distance_from_an_empty_site_of_Si_to_its_neighbours_less_any_that_has_left_its_site_Å": [2.109, 2.135, 2.161, 2.186, 2.212]}, "charge_-2": {"change_in_formation_energy_meV": [-627, -285, 0, -108, -258], "mean_distance_from_Zn_to_its_3_nearest_Si_Å": [2.672, 2.695, 2.386, 2.377, 2.376], "mean_distance_from_an_empty_site_of_Si_to_its_neighbours_Å": [1.872, 1.89, 2.158, 2.228, 2.284]}, "(0/-1)_above_the_valence_band_eV": [0.569, 0.66, 0.731, 0.632, 0.541], "(-1/-2)_above_the_valence_band_eV": [0.943, 0.952, 0.965, 0.793, 0.611], "notes": ["At -2%, (-1/-2) lies in the conduction band, so the charge -2 isn't stable in the gap there, though the supercell holds it."]}, "uniaxial_stress_along_[1 1 0]_unless_another_is_named": {"strain_%": [-1.0, 0.0, 1.0], "stress_GPa": [-1.76, 0.0, 1.7], "volume_change_per_unit_strain": 0.59, "band_gap_eV": [1.027, 1.136, 1.048], "rise_of_the_valence_top_beyond_its_mean_slope_meV": [74, 0, 40], "what_spin–orbit_coupling_would_add_to_that_rise_meV": [-13, 0, -5], "charge_0": {"direction": ["[1 1 0]", null, "[1 -1 0]"], "change_in_formation_energy_meV": [-132, 0, 35], "mean_distance_from_Zn_to_its_6_nearest_Si_Å": [2.74, 2.754, 2.766], "mean_distance_from_an_empty_site_of_Si_to_its_neighbours_less_any_that_has_left_its_site_Å": [2.172, 2.179, 2.197]}, "charge_-1": {"direction": ["[1 -1 0]", null, "[1 1 0]"], "change_in_formation_energy_meV": [-235, 0, -46], "mean_distance_from_Zn_to_its_6_nearest_Si_Å": [2.721, 2.734, 2.744], "mean_distance_from_an_empty_site_of_Si_to_its_neighbours_less_any_that_has_left_its_site_Å": [2.154, 2.161, 2.175]}, "charge_-2": {"direction": ["[1 -1 0]", null, "[1 1 0]"], "change_in_formation_energy_meV": [-295, 0, -76], "mean_distance_from_Zn_to_its_3_nearest_Si_Å": [2.703, 2.386, 2.392], "mean_distance_from_an_empty_site_of_Si_to_its_neighbours_Å": [1.904, 2.158, 2.179]}, "(0/-1)_above_the_valence_band_eV": [0.627, 0.731, 0.65], "(-1/-2)_above_the_valence_band_eV": [0.904, 0.965, 0.934]}}, "run_times": ["r²SCAN relaxation and search for lower states of the perfect supercell, in the DFT code (256 atoms): 158 s on 16 vCPUs (AMD EPYC).", "r²SCAN relaxation, in the DFT code, 7 runs (255 atoms): 189 to 1,304 s each on 8 vCPUs (AMD EPYC, Intel Xeon).", "HSE06 relaxation and search for lower states of the perfect supercell, in the DFT code (256 atoms): 30 s on one H200.", "HSE06 relaxation and search for lower states, in the DFT code, 4 runs (255 atoms): 48 to 61 s each on one H100.", "HSE06 relaxations and searches for lower states under strain of the perfect supercell, in the DFT code, 2 runs (256 atoms): 59 to 105 s each on one H100.", "HSE06 relaxations and searches for lower states under strain of the perfect supercell, in the DFT code, 3 runs (256 atoms): 61 to 110 s each on one H200.", "HSE06 relaxations and searches for lower states under strain, in the DFT code, 3 runs (255 atoms): 298 to 347 s each on one H100.", "HSE06 relaxation, in the DFT code, 2 runs (255 atoms): 15 to 21 s each on one H100.", "DD-r²SCAN relaxation and search for lower states of the perfect supercell, in the DFT code (256 atoms): 47 s on one H200.", "DD-r²SCAN relaxation and search for lower states, in the DFT code, 3 runs (255 atoms): 62 to 67 s each on one H100.", "r²SCAN relaxation and search for lower states, in the DFT code, 3 runs (255 atoms): 431 to 476 s each on 16 vCPUs (AMD EPYC, Intel Xeon)."]}